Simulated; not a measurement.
{"formula": "BiTe2", "space_group": "C2/m", "property": "band gap", "method": {"name": "HSE06, without phonons or spin–orbit coupling, but for the values that name the coupling", "program": "dft", "known_error": "In our tests on 56 compounds of Tl, Pb or Bi, HSE06 without spin–orbit coupling missed the measured gap by 0.5 eV on average, and was usually too wide."}, "notes": ["HSE06's band edges were sought on its k-mesh, at points where the ground state's bands lie at or near their edges, and where its own levels pointed to a narrower gap. So a place that symmetry doesn't fix is usually taken from those bands, and is only rough.", "The change that spin–orbit coupling makes to the gap is from HSE06 made self-consistent with it.", "The gap with the coupling is the one to compare with measurement.", "In our tests on 16 gaps under 4 eV, HSE06 with the coupling was 0.2 eV narrower than measured on average, and it can be 1 eV narrower in an ionic crystal.", "Coordinates of k are in the reciprocal axes of the conventional cell."], "caution": "Some of these results are doubtful; see the notes after them.", "structure": {"cell": {"a": 18.362, "b": 4.422, "c": 13.193, "beta": 128.14}, "sites": [["Bi", "4i", 0.1164, 0, 0.4045], ["Bi", "4i", 0.1969, 0, 0.0854], ["Te", "4i", 0.1542, 0, 0.8325], ["Te", "4i", 0.2954, 0, 0.6616], ["Te", "4i", 0.4082, 0, 0.4494], ["Te", "4i", 0.4624, 0, 0.0645]], "relaxed_in": "r²SCAN+rVV10", "starting_structure": "a guess, made by putting other elements into another crystal's structure, and relaxing or resizing it with learned potentials"}, "values": {"band_gap_eV": 0.7, "gap_type": "indirect, but nearly direct", "valence_top_at": "near k = (0.99, 0.26, −0.52)", "conduction_bottom_at": "near k = (0.87, 0.26, −0.53)", "least_direct_gap_eV": 0.72, "least_direct_gap_at": "near k = (0.94, 0.26, −0.52)", "band_gap_with_spin_orbit_eV": 0.15, "gap_type_with_spin_orbit": "indirect", "least_direct_gap_with_spin_orbit_eV": 0.29}, "ground_state": {"method": "r²SCAN+rVV10", "program": "dft", "energy_above_hull_meV_per_atom": 47, "band_gap_eV": 0.5, "band_gap_with_spin_orbit_eV": 0.0, "magnetic_order": "none"}, "notes_on_the_results": {"notes": ["At their nearest, the two edges' k-points lie 0.05 Å⁻¹ apart.", "In so narrow a gap the coupling may have inverted the bands, which this calculation doesn't check.", "The remaining notes are on the crystal's structure and ground state.", "Learned potentials relaxed some other structures of this formula and put them higher, and DFT didn't calculate them, so one may still be lower."]}, "run_times": {"this_property": ["HSE06 single point with band energies (12 atoms, 48 k-points, bands at 6 k-points): 30 s on 32 vCPUs (AMD EPYC).", "HSE06 single point with band energies, 2 runs (12 atoms, bands at 6 k-points): 28 s (16 k-points) and 37 s (24 k-points) on 16 vCPUs (AMD EPYC).", "HSE06+SOC single point with band energies, 3 runs (12 atoms, 24 k-points): from 5.2 min to 6.2 min (both of those: bands at 5 k-points) on 16 vCPUs (AMD EPYC), summing to 17 min.", "Together these used 5.0 vCPU-hours."]}}